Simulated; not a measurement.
{"property": "segregation of a dopant, solute or vacancy to a planar fault", "host": "AlP", "host_structure": "zinc-blende", "fault": "intrinsic stacking fault on (1 1 1)", "guest": "a vacancy of P, at a charge of +1", "series": ["Guests on sites of P at the intrinsic stacking fault on (1 1 1) in zinc-blende AlP"], "definition": "A segregation energy is that of the cell with the guest at a site, less that with it at the reference, 12.2 Å from the fault's middle. A negative one means that the fault binds the guest. The cell has a uniform background of opposite charge, and no free carriers. The record is for this charge alone, which needn't be the stable one. The fault is polar: in r²SCAN an electron's potential energy steps by +0.069 eV across it, as the height rises towards the cation face. So a positive guest lies 0.069 eV higher anywhere below the fault, until free carriers screen the step. Its energies are shifted to count from the crystal on the other side, with the repeated cell's own field taken out. Every method takes r²SCAN's step, so they agree more than they otherwise would. ", "method": "r²SCAN in VASP 6.6.1, with plane waves and PAW, in a fixed periodic cell of 192 sites, in which the faults lie 25 Å apart and the guest 13.4 Å from its images. The learned potential PET-MAD, which knows no charge, relaxed 18 starts, with the guest or its neighbours pushed off each site. r²SCAN relaxed every atom, from each ideal site and from a form off it, shaken and without symmetry. It took the PAW files P and Al, and our own optimiser moved the atoms. Any Bader charges are critic2's, on VASP's grid, and any moments are within the PAW spheres. The plane waves had a cutoff of 350 eV, with Gaussian smearing of 0.01 eV, and energies are taken to zero width. The k-mesh was 2×2×1, shifted off Γ. Each final structure was run with and without spin, unless it had closed shells and a gap of over 0.4 eV, and the lower state kept. HSE06 and PBEsol repeated the main sites as single points on r²SCAN's structures, at 350 and 350 eV. The structures were scaled by 1.000 for PBEsol, which brings the pure host to that functional's own volume. HSE06 began from r²SCAN's spin, at the one k-point (¼, ¼, ¼) and with a coarser grid for the orbitals, and its energies add r²SCAN's change from those to its own mesh and grid. There is no spin–orbit coupling, and no vibration or temperature. Neighbours are listed out to 2.89 Å, or to 1.22 times the nearest one's distance if that is more. The clean fault's and the perfect crystal's values are from smaller cells, with their own meshes and cutoffs. VASP's warning BRMIX is harmless where it comes from starting a charged cell with neutral atoms' densities.", "known_errors": "No segregation energy has been checked against a measurement. Wider or longer cells moved ten guests' energies by 0.003 eV (3%) on average, and at most by 0.019. A search with about three times the starts, and harder shakes, changed one of 32 cases drawn at random by over 0.01 eV: an interstitial H, by 0.08. None of those guests had a lone pair. Any checks and tests that are quoted were made in another program, our DFT code, on like cells. On 33 cases in semiconductors, the two programs' segregation energies differed on average by 0.005 eV (2%) in r²SCAN and 0.004 (2%) in HSE06, and at most by 0.04 of 1.5 eV.", "segregation_energy_on_the_site_nearest_the_fault's_middle_eV": {"r2SCAN": 0.024, "HSE06": 0.019, "PBEsol": 0.026}, "agreement": "The methods agree on the sign. They span 0.007, or 30% of their mean size.", "lowest_site_near_the_fault": {"height_ang": 5.93, "segregation_energy_eV": {"r2SCAN": 0.014, "HSE06": 0.012, "PBEsol": 0.018}}, "sites": [{"height_ang": -0.4, "segregation_energy_eV": {"r2SCAN": 0.024, "HSE06": 0.019, "PBEsol": 0.026}, "r2SCAN": {"without_the_guest": {"stacking": "hexagonal", "neighbours_ang": "3 Al at 2.371, 1 Al at 2.377"}, "neighbours_ang": "1 Al at 2.329, 2 Al at 2.339, 1 Al at 2.350", "gap_on_a_mesh_that_misses_the_band_edges_eV": 1.96}}, {"height_ang": 2.77, "segregation_energy_eV": {"r2SCAN": 0.026, "HSE06": 0.016, "PBEsol": 0.024}, "r2SCAN": {"without_the_guest": {"stacking": "hexagonal", "neighbours_ang": "3 Al at 2.369, 1 Al at 2.377"}, "neighbours_ang": "1 Al at 2.292, 2 Al at 2.343, 1 Al at 2.352", "gap_on_a_mesh_that_misses_the_band_edges_eV": 1.99}}, {"height_ang": -3.57, "segregation_energy_eV": {"r2SCAN": 0.051}, "r2SCAN": {"without_the_guest": {"stacking": "cubic", "neighbours_ang": "4 Al at 2.371"}, "neighbours_ang": "1 Al at 2.332, 1 Al at 2.340, 1 Al at 2.349, 1 Al at 2.360", "gap_on_a_mesh_that_misses_the_band_edges_eV": 1.95}}, {"height_ang": 5.93, "segregation_energy_eV": {"r2SCAN": 0.014, "HSE06": 0.012, "PBEsol": 0.018}, "r2SCAN": {"without_the_guest": {"stacking": "cubic", "neighbours_ang": "4 Al at 2.369"}, "neighbours_ang": "1 Al at 2.321, 2 Al at 2.345, 1 Al at 2.353", "gap_on_a_mesh_that_misses_the_band_edges_eV": 1.96}}, {"height_ang": -9.89, "segregation_energy_eV": {"r2SCAN": 0.068}, "r2SCAN": {"without_the_guest": {"stacking": "cubic", "neighbours_ang": "4 Al at 2.369"}, "neighbours_ang": "2 Al at 2.333, 1 Al at 2.339, 1 Al at 2.354", "gap_on_a_mesh_that_misses_the_band_edges_eV": 1.9}}, {"height_ang": 12.25, "role": "the reference", "stands_at_eV": 0.0, "r2SCAN": {"without_the_guest": {"stacking": "cubic", "neighbours_ang": "4 Al at 2.369"}, "neighbours_ang": "1 Al at 2.334, 2 Al at 2.341, 1 Al at 2.345", "gap_on_a_mesh_that_misses_the_band_edges_eV": 1.9}}], "clean_fault_r2SCAN": {"energy_mJ_per_m2": 22.9, "expansion_along_the_normal_ang": 0.022, "volume_for_each_site_ang3": 20.5}, "perfect_crystal_r2SCAN": {"space_group": "F-43m (216)", "unstrained_cell_to_which_the_indices_refer": {"a_ang": 5.472, "b_ang": 5.472, "c_ang": 5.472, "alpha": 90.0, "beta": 90.0, "gamma": 90.0}, "bulk_modulus_at_fixed_shape_and_sites_GPa": 91, "unstrained_gap_on_its_own_denser_mesh_eV": 1.92}, "structures_r2SCAN": {"about": "The atoms are those nearest the guest, in Å from it, with z along the fault's normal.", "cell_ang": [[11.608, -6.702, 0.0], [0.0, 13.404, 0.0], [0.0, 0.0, 25.297]], "at_a_height_of_-0.4_ang": ["Al -1.898 1.100 0.781", "Al 1.908 1.102 0.784", "Al 0.003 -2.204 0.786", "Al 0.002 0.002 -2.350", "P -3.829 -0.015 -0.006", "P -1.927 -3.313 -0.006", "P 0.004 -2.224 -3.122", "P -1.900 3.329 -0.006", "P -1.925 1.114 -3.123", "P 1.934 -3.312 -0.005", "P 1.930 1.114 -3.122", "P 1.907 3.329 -0.006", "P 3.836 -0.015 -0.005", "P -1.910 1.104 3.143", "P 1.913 1.104 3.146", "P 0.002 -2.208 3.148", "Al 0.001 0.001 3.993"], "at_the_reference": ["Al 1.906 -1.101 0.778", "Al 0.001 -0.001 -2.340", "Al -1.912 -1.105 0.781", "Al 0.001 2.211 0.782", "P -1.924 1.111 -3.118", "P 1.905 -1.100 3.134", "P 1.926 1.111 -3.119", "P -1.907 -1.101 3.136", "P 0.000 -2.224 -3.119", "P 0.000 2.201 3.136", "P 3.834 0.011 -0.008", "P 1.907 -3.326 -0.008", "P -3.835 0.011 -0.008", "P -1.908 -3.328 -0.009", "P -1.928 3.316 -0.008", "P 1.929 3.317 -0.008"]}, "run_times": ["r²SCAN relaxation of the perfect crystal, in VASP (2 atoms): 87 s on 16 vCPUs (Intel Xeon).", "r²SCAN relaxation of a fault, with single points of it and of the perfect crystal, in VASP, 2 runs (16 to 28 atoms): 332 to 987 s each on 32 vCPUs (AMD EPYC, Intel Xeon).", "a search of a guest's sites and forms on the learned potential PET-MAD (192 atoms): 61 s on 16 vCPUs (AMD EPYC).", "r²SCAN runs of the wide cell without a guest, in VASP, 2 runs (192 atoms): 517 to 2,170 s each on 32 vCPUs (AMD EPYC).", "r²SCAN relaxation and single point of a guest at one site, in VASP, 12 runs (191 atoms): 1,059 to 2,549 s each on 32 vCPUs (AMD EPYC, Intel Xeon).", "HSE06 single points on r²SCAN's structures, in VASP, 4 runs (191 atoms): 1,077 to 1,311 s each on 32 vCPUs (AMD EPYC).", "PBEsol search for the perfect crystal's volume, in VASP (2 atoms): 7 s on 16 vCPUs (Intel Xeon).", "PBEsol single points on r²SCAN's structures, in VASP, 4 runs (191 atoms): 253 to 323 s each on 32 vCPUs (AMD EPYC, Intel Xeon)."]}